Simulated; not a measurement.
{"formula": "As8Se9", "space_group": "R-3m", "property": "plasma frequency and Fermi velocity", "method": {"name": "r²SCAN+rVV10", "program": "The DFT code and BoltzTraP2 26.3.1", "known_error": "In our tests on 28 metals, its plasma frequencies missed the measured ones by 13% in the median and were mostly too high, most of all in the magnets Fe and FeSn, at 1.7 and 2.6 times the measured."}, "caution": "Some of these results are doubtful; see the notes after them.", "structure": {"cell": {"a": 3.765, "c": 95.658}, "sites": [["As", "6c", 0, 0, 0.1163], ["As", "6c", 0, 0, 0.1735], ["As", "6c", 0, 0, 0.3517], ["As", "6c", 0, 0, 0.4131], ["Se", "3a", 0, 0, 0], ["Se", "6c", 0, 0, 0.0646], ["Se", "6c", 0, 0, 0.2352], ["Se", "6c", 0, 0, 0.2998], ["Se", "6c", 0, 0, 0.465]], "relaxed_in": "r²SCAN+rVV10", "starting_structure": "a guess, made by putting other elements into another crystal's structure, and relaxing or resizing it with learned potentials"}, "values": {"plasma_frequency_eV": null, "rms_fermi_velocity_1e5_m_per_s": null, "resistivity_times_mean_free_path_1e-16_ohm_m2": null}, "ground_state": {"method": "r²SCAN+rVV10", "program": "dft", "energy_above_hull_meV_per_atom": 36, "magnetic_order": "none"}, "notes_on_the_results": {"notes": ["BoltzTraP2 interpolated the bands from 1118 irreducible k-points. The sums over the Fermi surface are at 300 K, without spin–orbit coupling. The plasma frequency is Drude's, unscreened. All electrons are taken to have one mean free path λ, which isn't calculated. Correlations that make electrons heavier are left out. The figures below failed a check, so they are only a guide, and aren't given as values.", "The plasma frequency is 0.25 eV in the ab plane and 0.09 along c, with a root mean square of 0.21. The root-mean-square velocity is 2.55 × 10⁵ m/s. On their own k-mesh, these sums have 0.006 states per eV and atom at the Fermi level.", "The resistivity times λ is 2300 × 10⁻¹⁶ Ω m² in the ab plane and 13000 along c, with a harmonic mean of 3200. A product of over 999 isn't given as a value, since it is only rough, and the k-mesh's noise can make it far too low.", "With under 0.02 states per eV and atom at the Fermi level the sums are unsure, since the k-meshes may miss or misjudge such small pockets of carriers. The valence and conduction bands overlap by next to nothing, if at all, so the number of carriers depends strongly on the temperature.", "A plasma frequency under 0.2 eV may be mostly the k-mesh's noise.", "The remaining notes are on the crystal's structure and ground state.", "Another structure of this formula, one built by analogy with a form of As₈S₉, in space group P2/c, made of separate As₄Se₄ and As₄Se₅ groups, lies 14 meV per atom below the crystal.", "The ground state's bands, in r²SCAN+rVV10, touch or overlap only slightly, and that functional can close a real gap."]}, "run_times": {"this_property": ["r²SCAN+rVV10 single point with band energies, 9 runs (17 atoms, 64 k-points): from 9 s (bands at 30 k-points) to 2.0 min (bands at 1,118 k-points) on 16 vCPUs (AMD EPYC), summing to 5.8 min.", "BoltzTraP2, band interpolation and Boltzmann transport, 5 runs (17 atoms): from 3 s (7 bands, 30 irreducible k-points) to 14 s (8 bands, 1,118 irreducible k-points) on 4 vCPUs (AMD EPYC), summing to 31 s.", "Together these used 95 vCPU-minutes."]}}